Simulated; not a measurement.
{"what": "One Ne atom of 25 eV hits GaN(0001), with three Cl for every four top Ga atoms, along the normal, as an ion from a plasma would", "aimed_at": "point 1 of an evenly scattered sequence", "series": "Other records change one of the energy, the projectile, the angle, the aim and the surface.", "method": "Born–Oppenheimer dynamics on r²SCAN forces from plane-wave PAW DFT in VASP, at a cutoff of 400 eV, with the PAW files N_GW_new, Ga_d_GW, H_GW, Cl_h and Ne_GW, the Γ point, Gaussian smearing of 0.08 eV and no dipole correction. Our script moved the atoms by velocity Verlet, with a varying time step. The slab was relaxed in r²SCAN, to forces of 0.03 eV/Å, and starts at rest, with no thermal or zero-point motion. The Ne arrives as a neutral atom with 25 eV far from the surface, and stands for an ion that has been neutralised on its way in. The atoms at the slab's back are on weak springs, with friction and a mass of at least 16 daltons, so that they take up the shock as a deep solid would. Atoms over 4.1 Å to the side of the first contact have a weaker friction, which takes up what would have spread sideways, unless the projectile has touched them or they're off their sites. Spin-polarised states are tried as atoms come loose. They're also tried every 70 steps while a bond is broken. If a trial's state is lower, and the atom or group that gains the moment is loose, that gets the difference back as motion, having been pulled back by too high a state. Otherwise the difference is lost. Whatever comes clear of the slab is taken out of the cell, and its energy is corrected for the rest of its way by calculating it and the slab apart. The run ends 60 fs after the last atom had 1 eV or was on its way out, or at a limit of time or steps. It goes on for up to 510 fs after the hardest collision while a halogen, or a projectile heavier than He, is driven in and most of the energy is potential, since it may then rebound. If a bond has changed, an atom other than H is over 2 Å from its place, or the slab has gained or lost an atom, it's then relaxed with its back held, which is a sudden quench.", "surface": "The slab was cut from the bulk crystal, with 4 bilayers, and H on three in four of the back's N atoms, which fills its bands. The lowest 2 bilayers and those H are held. The best arrangements from annealing with the learned potential PET-MAD-S were at most 0.01 eV lower in DFT. The slab is undoped, so the field of the crystal's spontaneous polarisation isn't screened by carriers. In the pattern that was calculated for this cell, two Cl in three lean into uneven bridges. For this impact it was thickened by 5.1 Å of its crystal. The cell is Ga₇₂Cl₉N₇₂H₉, over 105 Å², and 16.7 Å thick. Here only 33 atoms count as its back, and the rest are free.", "known_errors": "This is one trajectory, and no yield or mean. The first collision changes smoothly with the aim and the energy, but what leaves and what damage stays can change wholly with a shift of a few tenths of an Å, as a real surface's vibrations would bring. The surface is undamaged, where one under a plasma is soon disordered. The electrons stay in their ground state, so an ion's neutralisation energy and any heating of the electrons are left out. Along the part of its path that lies no more than 1 Å outside the slab, Lindhard and Scharff's formula puts the projectile's loss to them at 2.9 eV (12% of its energy), which is only a rough guide for so slow an atom, and ignores the slab's gap, which should lessen it. The usual cells' sizes and frictions were tested with the learned potential NEP89 and a ZBL repulsion, on 780 impacts of Ar at 25 to 75 eV on 13 surfaces, against cells of about 800 to 1,500 atoms, which for the amorphous ones were wider but no deeper. The projectile's fate was the same in 97%, and the energy that it kept differed by a mean 0.4% of the impact's. Where either cell lost an atom off its top, both lost as many in about 70%. The counts of broken bonds differed by 28% of their mean. This sort of impact hasn't been checked against measurements.", "depths": "Depths count down from the host's top, which is the highest atom of its own elements in the slab at rest, outside any loose molecule, and are negative above that. Bonds are judged by distance.", "first_atoms_near_the_line_of_flight_in_r²SCAN": [{"atom": "Cl", "depth_Å": -1.84, "off_the_line_by_Å": 1.42, "bonded_to": "2 Ga", "its_shortest_bond_Å": 2.31, "Bader_charge_e": -0.6}, {"atom": "Ga", "depth_Å": 0.09, "off_the_line_by_Å": 0.16, "bonded_to": "1 Cl and 3 N", "its_shortest_bond_Å": 1.94, "Bader_charge_e": 1.62}, {"atom": "N", "depth_Å": 0.66, "off_the_line_by_Å": 1.7, "bonded_to": "4 Ga", "its_shortest_bond_Å": 1.94, "Bader_charge_e": -1.56}, {"atom": "N", "depth_Å": 0.73, "off_the_line_by_Å": 1.89, "bonded_to": "4 Ga", "its_shortest_bond_Å": 1.94, "Bader_charge_e": -1.57}], "outcome_in_r²SCAN": "The Ne is reflected, and keeps 9.19 eV (36.8% of its energy). Nothing else leaves within 285 fs. No bond is left broken or new.", "the_trajectory_in_r²SCAN": {"fs": 285, "steps": 149, "the_projectile's_greatest_depth_Å": -0.64, "its_closest_approaches_Å": {"Cl": 1.69, "Ga": 1.51, "N": 1.56}, "what_came_clear": [{"what": "Ne", "through": "the top", "clear_after_fs": 107, "kinetic_energy_far_away_eV": 9.19, "degrees_from_the_normal": 14, "turned_by_degrees": 166, "cost_of_the_rest_of_its_way_when_taken_out_eV": 0.01}], "greatest_kinetic_energy_of_one_of_the_slab's_atoms_eV": {"N": {"in_the_trajectory": 3.88, "from_a_head-on_collision_of_two_free_atoms": 24.18}, "Ga": {"in_the_trajectory": 2.43, "from_a_head-on_collision_of_two_free_atoms": 17.41}, "Cl": {"in_the_trajectory": 3.51, "from_a_head-on_collision_of_two_free_atoms": 23.12}}, "where_the_energy_is_at_the_end_eV": {"the_motion_of_all_that_left": 9.19, "the_motion_of_all_that_stayed": 6.61, "potential_energy": 6.79, "taken_up_by_friction": 2.68, "lost_by_the_total's_error": -0.28}, "some_steps": {"columns": ["fs", "the projectile's depth, Å", "its kinetic energy, eV", "its nearest atom, Å", "the slab's kinetic energy, eV", "the potential energy, eV"], "rows": [[0.8, -4.72, 25.0, "Cl 3.21", 0.0, -0.01], [5.0, -4.07, 24.88, "Cl 2.65", 0.0, 0.1], [9.3, -3.42, 23.97, "Cl 2.13", 0.01, 0.99], [13.7, -2.78, 20.63, "Cl 1.76", 0.26, 4.07], [18.5, -2.15, 17.74, "Cl 1.74", 1.77, 5.46], [23.5, -1.56, 17.66, "Ga 1.76", 3.42, 3.87], [28.7, -1.03, 13.63, "Ga 1.51", 4.15, 7.22], [33.6, -0.72, 8.69, "N 1.58", 6.06, 10.25], [44.5, -0.73, 4.8, "Ga 1.84", 7.26, 13.01], [68.6, -1.93, 7.81, "Cl 2.19", 6.88, 10.33], [91.6, -3.67, 8.92, "Cl 2.47", 5.75, 10.28], [105.5, -4.93, 9.2, "Cl 3.56", 5.12, 10.57], [145.8, null, null, null, 6.41, 8.94], [270.8, null, null, null, 6.3, 7.32]]}}, "the_hardest_collision": {"about": "The step with the greatest force on the projectile, before anything had left. Its potential energy counts from the slab at rest and the projectile far away, and is a single point in each method on r²SCAN's structures.", "fs": 33.6, "depth_Å": -0.72, "nearest_atom": "N", "distance_Å": 1.58, "r²SCAN_force_eV_per_Å": 21.1, "the_projectile's_kinetic_energy_eV": 8.69, "potential_energy_eV": {"r²SCAN": 10.25, "r²SCAN+rVV10": 10.1, "PBEsol": 9.76, "RPBE": 11.07}, "the_methods'_spread": "1.31 eV, which is 5% of the impact's energy"}, "starting_structure": {"about": "36 atoms at and beneath the first contact, relaxed in r²SCAN. All places are in Cartesian Å, with x and y from the aim, and z from the host's top. The line of flight crosses x = y = 0 at z = 4.09.", "cell": [[-5.503, 9.531, 0.0], [-11.006, 0.0, 0.0], [0.0, 0.0, 30.7]], "r²SCAN_gap_on_these_k-points_eV": 2.55, "atoms": ["Cl -2.21 1.53 2.10", "Cl 0.47 -1.34 1.84", "Cl 1.55 1.83 1.84", "Cl 3.76 -0.70 1.84", "Cl -1.69 -3.80 1.80", "Cl -4.04 -1.34 1.80", "Ga 0.18 3.14 0.00", "Ga 0.02 -3.19 0.00", "Ga -2.62 1.54 -0.04", "Ga 2.87 -1.62 -0.08", "Ga 0.11 -0.12 -0.09", "Ga 2.78 1.53 -0.09", "Ga -2.77 -1.63 -0.12", "N -0.75 1.53 -0.66", "N 1.88 -3.18 -0.66", "N 4.64 1.45 -0.66", "N -3.58 3.11 -0.68", "N -0.93 -1.65 -0.73", "N 1.99 3.20 -0.74", "N -3.61 0.01 -0.75", "N -0.88 4.63 -0.75", "N 1.92 -0.07 -0.77", "N -3.58 -3.25 -0.79", "Ga -0.81 1.53 -2.64", "Ga 1.92 -3.23 -2.64", "Ga -3.59 -0.04 -2.68", "Ga -0.86 -1.65 -2.69", "Ga 1.94 3.14 -2.69", "Ga 1.93 -0.06 -2.71", "N -2.64 1.54 -3.31", "N 0.08 -0.07 -3.32", "N 0.10 3.11 -3.33", "N 0.09 -3.23 -3.32", "N 2.84 1.54 -3.33", "N 2.85 -1.66 -3.33", "N -2.68 -1.63 -3.35"]}, "run_times": ["r²SCAN relaxation in VASP (162 atoms): 3,050 s on 32 vCPUs (AMD EPYC).", "single points of a free atom or molecule in VASP, in several spin states (r²SCAN) (1 atoms): 35 s on 16 vCPUs (AMD EPYC).", "a leg of a r²SCAN trajectory in VASP, 3 runs (163 atoms): 4,822 to 7,358 s each on 32 vCPUs (AMD EPYC).", "single points in VASP (r²SCAN, r²SCAN+rVV10, PBEsol, RPBE), 2 runs (162 to 163 atoms): 408 to 800 s each on 32 vCPUs (AMD EPYC).", "single points of a free atom or molecule in VASP, in several spin states (r²SCAN, r²SCAN+rVV10, PBEsol, RPBE) (1 atoms): 72 s on 16 vCPUs (AMD EPYC).", "r²SCAN single point in VASP, with Bader's charges by critic2 (162 atoms): 350 s on 32 vCPUs (AMD EPYC)."]}